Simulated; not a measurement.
{"material": "amorphous Ge₃₆Sb₁₉Te₄₅", "family": "chalcogenide glasses", "design": {"Ge": 36, "As": 0, "Sb": 19, "Si": 0, "Ga": 0, "chalcogens": {"Te": 100}}, "nominal_atomic_percent": {"Ge": 36, "Sb": 19, "Te": 45.0}, "method": "One small cell of this glass, which a learned potential quenched from the melt. r²SCAN-D3 in the DFT code relaxed the atoms without spin, in a cell whose volume the potential had set, and HSE06 was run on the result. A gap lies between a cell's highest filled and lowest empty levels at Γ. The gap without tail states leaves about four orbitals per hundred atoms out of each band. The formation energy is from the elements' crystals, with no correction. The quench is many orders of magnitude faster than any real melt's, and the glass has no hydrogen or pores, so a deposited film may be denser or lighter. This composition may crystallise or unmix when it is really melted. In tests r²SCAN-D3 lowered the potential's resting cells by 20 to 75 meV/atom, so the potential's structures are approximate.", "check_against_measurements": "None of these values has been checked against measurements.", "atoms_in_the_cell": {"Ge": 29, "Sb": 16, "Te": 37}, "shows_crystalline_order": false, "formation_energy_ev_per_atom": 0.053, "r2scan_gap_ev": 0.598, "r2scan_gap_without_tail_states_ev": 0.973, "hse06_gap_ev": 0.84, "hse06_gap_without_tail_states_ev": 1.224, "relaxation": {"converged": true, "steps": 9, "energy_change_ev": -2.07, "largest_force_left_ev_per_angstrom": 0.046}, "structure_from_the_learned_potential": {"cubic_cell_side_angstrom": 13.742, "positions_angstrom": {"Ge": [[1.988, 13.495, 6.785], [2.786, 9.017, 0.754], [1.341, 9.164, 6.848], [4.807, 2.182, 9.32], [5.785, 1.679, 12.766], [9.812, 7.87, 10.181], [5.238, 7.462, 5.398], [6.404, 10.868, 6.926], [11.546, 11.524, 0.86], [12.748, 6.595, 3.83], [4.235, 0.375, 7.677], [11.538, 13.542, 2.265], [3.704, 5.004, 2.82], [6.37, 3.145, 4.934], [11.844, 9.45, 2.118], [5.367, 12.888, 3.591], [13.737, 12.973, 8.366], [1.071, 4.161, 1.228], [0.942, 6.778, 11.976], [3.185, 12.798, 11.655], [3.002, 5.755, 8.814], [12.173, 4.601, 9.646], [1.463, 4.905, 7.008], [0.752, 6.962, 5.588], [4.179, 5.401, 0.123], [3.133, 5.702, 11.423], [11.033, 12.861, 8.814], [9.355, 10.342, 4.647], [0.232, 0.049, 2.835]], "Sb": [[13.561, 7.511, 1.419], [9.581, 13.073, 4.083], [9.499, 10.492, 13.048], [11.6, 8.787, 11.931], [7.528, 1.708, 1.289], [11.926, 2.311, 6.4], [1.122, 11.237, 3.031], [7.118, 12.396, 10.267], [11.273, 6.458, 13.707], [13.227, 0.945, 12.553], [1.036, 1.486, 4.998], [10.182, 4.271, 2.404], [8.641, 4.712, 7.753], [10.453, 8.38, 7.627], [10.047, 6.576, 4.148], [4.552, 8.029, 11.275]], "Te": [[12.92, 3.916, 3.263], [6.486, 4.345, 13.206], [9.337, 5.29, 10.498], [5.105, 1.87, 2.755], [4.064, 11.974, 9.201], [7.665, 9.228, 10.821], [2.283, 9.597, 11.85], [10.929, 1.534, 0.415], [10.093, 1.588, 8.432], [3.623, 8.236, 8.035], [12.167, 9.839, 4.689], [9.848, 12.823, 11.347], [13.531, 11.864, 12.985], [0.328, 2.787, 8.396], [9.126, 2.52, 4.429], [3.084, 3.527, 5.402], [13.548, 10.314, 8.671], [6.314, 9.816, 4.41], [6.346, 5.577, 3.597], [7.692, 12.623, 1.969], [3.49, 11.562, 1.501], [9.202, 11.074, 7.382], [1.471, 1.396, 0.864], [5.269, 7.898, 0.375], [5.335, 4.577, 8.437], [7.817, 7.373, 7.224], [5.697, 12.345, 12.742], [2.753, 7.439, 3.822], [9.402, 8.359, 1.904], [2.609, 11.24, 5.487], [6.416, 13.58, 6.216], [13.197, 4.425, 12.619], [12.372, 13.13, 5.926], [3.266, 1.977, 11.449], [11.352, 5.357, 6.913], [7.178, 1.647, 10.417], [13.549, 6.933, 9.541]]}}, "structure_relaxed_by_dft": {"cubic_cell_side_angstrom": 13.742, "positions_angstrom": {"Ge": [[1.965, 13.562, 6.745], [2.802, 9.204, 0.766], [1.416, 9.181, 6.785], [4.79, 2.138, 9.312], [5.836, 1.836, 12.715], [9.956, 8.087, 10.139], [5.331, 7.3, 5.371], [6.536, 10.821, 7.024], [11.636, 11.552, 0.679], [12.663, 6.712, 3.884], [4.207, 0.278, 7.749], [11.628, 13.441, 2.237], [3.507, 5.017, 2.778], [6.17, 3.118, 4.78], [12.102, 9.614, 2.136], [5.36, 12.54, 3.752], [13.715, 12.821, 8.346], [0.846, 4.296, 1.42], [0.957, 6.784, 12.008], [3.287, 12.485, 11.828], [3.085, 5.688, 8.83], [12.14, 4.503, 9.698], [1.525, 4.802, 7.06], [0.686, 6.9, 5.731], [4.259, 5.43, 13.665], [3.102, 5.667, 11.376], [10.985, 12.784, 9.085], [9.716, 10.224, 4.627], [0.319, 0.152, 2.869]], "Sb": [[13.594, 7.543, 1.438], [9.68, 12.944, 4.067], [9.592, 10.433, 12.992], [11.857, 8.9, 11.843], [7.418, 1.539, 1.334], [11.876, 2.2, 6.545], [1.374, 11.406, 2.883], [7.043, 11.93, 10.112], [11.248, 6.701, 0.031], [13.143, 1.15, 12.555], [0.868, 1.598, 5.06], [9.987, 4.516, 2.178], [8.533, 4.822, 8.178], [10.44, 8.337, 7.484], [9.923, 6.628, 4.145], [4.319, 8.162, 11.172]], "Te": [[12.595, 3.985, 3.222], [6.627, 4.361, 13.345], [9.321, 5.605, 10.776], [4.962, 1.722, 2.712], [3.887, 11.837, 9.151], [7.645, 9.088, 10.845], [2.157, 9.805, 11.866], [10.919, 1.527, 0.506], [10.062, 1.526, 8.579], [3.648, 8.2, 8.118], [12.471, 9.891, 4.696], [9.519, 12.819, 11.461], [13.512, 12.087, 12.658], [0.403, 2.719, 8.414], [8.917, 2.478, 3.898], [3.103, 3.53, 5.184], [13.429, 10.131, 8.599], [6.389, 9.773, 4.469], [6.305, 5.575, 3.444], [7.802, 12.487, 1.995], [3.646, 11.802, 1.274], [9.321, 11.065, 7.366], [1.381, 1.573, 0.83], [5.223, 7.958, 0.299], [5.345, 4.46, 8.184], [7.67, 7.377, 7.34], [5.816, 11.885, 12.642], [2.686, 7.356, 3.953], [9.567, 8.639, 2.125], [2.901, 11.548, 5.284], [6.414, 13.581, 6.322], [13.134, 4.589, 12.833], [12.469, 13.175, 5.912], [3.356, 2.136, 11.533], [11.227, 5.254, 7.173], [7.101, 1.47, 10.354], [13.628, 6.732, 9.544]]}}, "run_times": ["a learned potential's quench at 0.5 K/ps in LAMMPS, 4 melts to a run, 4 runs (400 atoms): 6,710 to 6,941 s each on 4 vCPUs (AMD EPYC).", "a learned potential's quench of 6 small cells in LAMMPS (83 atoms): 172 s on 4 vCPUs (AMD EPYC).", "r²SCAN-D3 relaxation, 6 runs (77 to 83 atoms): 175 to 499 s each on 16 vCPUs (Intel Xeon).", "r²SCAN-D3 single point, 6 runs (77 to 83 atoms): 14 to 25 s each on 16 vCPUs (Intel Xeon).", "HSE06 single point, 6 runs (77 to 83 atoms): 44 to 78 s each on 16 vCPUs (Intel Xeon)."]}